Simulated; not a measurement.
{"formula": "Ba4YRu3O12", "space_group": "Cm", "property": "magnetic ordering temperature, exchange couplings and magnons", "method": {"name": "r²SCAN linear response, with a classical Monte Carlo", "program": "The DFT code and UppASD 6.0.2"}, "notes": ["These values belong to the calculated collinear order, which may well not be the real one, and another order would have others.", "The spins are turned slightly, with all the electrons free to relax, and the energy is mapped on E = −Σ J e·e over pairs of unit vectors, so a positive J favours parallel spins.", "The model leaves out anisotropy, which can hold a collinear order against a small gain.", "The Curie–Weiss temperature is much rougher than an ordering temperature, and can have the wrong sign where couplings compete.", "A coupling's neighbours are the number of such pairs that an atom of its first site has, on average.", "An element's sites are numbered as they come in the structure.", "The remaining notes are on the crystal's structure and ground state.", "The crystal's structure is within 0.1 Å of space group C2/m.", "r²SCAN can choose the wrong magnetic order, or give one to a crystal that really has none."], "caution": "Some of these results are doubtful; see the notes after them.", "values": {"neel_temperature_K": null, "mean_field_temperature_K": null, "curie_weiss_temperature_K": -347, "model_keeps_the_order": false, "magnon_bandwidth_meV": null, "mean_spins_with_what_they_induce_μB": {"Ru2": 1.09, "Ru1": 2.33, "Ru3": 2.41}, "chief_couplings": [{"pair": "Ru2–Ru1", "distance_Å": 2.5, "neighbours": 1, "spins": "parallel", "J_meV": -4.3}, {"pair": "Ru2–Ru3", "distance_Å": 2.53, "neighbours": 1, "spins": "opposed", "J_meV": -15.0}, {"pair": "Ru1–Ru3", "distance_Å": 5.03, "neighbours": 1, "spins": "opposed", "J_meV": -66.6}, {"pair": "Ru1–Ru3", "distance_Å": 5.75, "neighbours": 2, "spins": "parallel", "J_meV": -4.5}, {"pair": "Ru1–Ru3", "distance_Å": 5.78, "neighbours": 1, "spins": "opposed", "J_meV": -6.5}, {"pair": "Ru3–Ru3", "distance_Å": 5.9, "neighbours": 4, "spins": "opposed", "J_meV": -1.9}]}, "structure": {"cell": {"a": 10.228, "b": 5.876, "c": 10.216, "beta": 108.63}, "sites": [["Ba", "2a", 0, 0, 0], ["Ba", "2a", 0.1566, 0, 0.4605], ["Ba", "2a", 0.414, 0, 0.243], ["Ba", "2a", 0.5739, 0, 0.7069], ["Y", "2a", 0.2866, 0, 0.8531], ["Ru", "2a", 0.6956, 0, 0.0932], ["Ru", "2a", 0.7858, 0, 0.3516], ["Ru", "2a", 0.8778, 0, 0.6128], ["O", "2a", 0.073, 0, 0.7093], ["O", "2a", 0.5, 0, 0.9974], ["O", "2a", 0.6786, 0, 0.49], ["O", "2a", 0.895, 0, 0.2155], ["O", "4b", 0.1664, 0.2639, 0.2288], ["O", "4b", 0.2304, 0.2646, 0.9782], ["O", "4b", 0.3431, 0.2644, 0.727], ["O", "4b", 0.4079, 0.2694, 0.4763]], "relaxed_in": "r²SCAN", "starting_structure": "a guess, made by putting other elements into another crystal's structure, and relaxing or resizing it with learned potentials"}, "ground_state": {"method": "r²SCAN", "program": "dft", "energy_above_hull_meV_per_atom": 5, "magnetic_order": "antiferromagnetic"}, "notes_on_the_results": {"notes": ["In this calculation it is an insulator, with a gap of 0.42 eV. That is judged on a k-mesh, between whose points so narrow a gap may close. The moments on O5 (0.12 μB), O7 (0.16 μB), O6 (0.14 μB), O1 (0.15 μB) and O2 (0.15 μB) count as induced, and not as spins. Induced moments are by Hirshfeld's partitioning.", "All of one atom's couplings add up to: Ru2 +8.95, Ru1 +63.0, Ru3 +80.4 meV. In such a sum each counts as positive where it favours this order. The model fades them out between 7 and 14 Å, and each sum is of the faded ones, though the chief couplings are given whole. In the model, parallel spins lie 62 meV per spin above this order, with the structure held.", "Cooled in UppASD, the model ends in a spiral or canted state, 4.4 meV per spin below this order. That gain is 14.8% of the cooled state's energy. In that state the Ru1–Ru3 pairs at 5.75 Å that are parallel in this order have a mean cosine of −0.02, and the Ru3–Ru3 pairs at 5.90 Å that are opposed in this order have a mean cosine of +0.02.", "In a classical Monte Carlo (UppASD) the cooled state orders at 39 K, against 304 K in mean field. Since that state isn't the collinear order that was calculated, neither of its temperatures is given as a value. Couplings from small turns may not hold so far from the calculated order, so they suggest only that turning some spins would lower it. In one direction the order has next to no stiffness, so the Monte Carlo's figure depends much on the shape of the sample that was simulated, and isn't given as a value.", "The response is on a k-mesh of 54 points, with a smearing of 0.05 eV.", "With the same couplings, quantum spins that all had one S would have mean-field and Curie–Weiss temperatures (S + 1)/S times as large as these classical ones. But the model's moments differ in size, and if the real spins do too, no such factor holds.", "The remaining notes are on the crystal's structure and ground state.", "The crystal's relaxation began in space group R-3m with 20 atoms in the primitive cell, and didn't keep that symmetry.", "Without a U, the gap in r²SCAN of a compound with moments on an open d shell can be several times too narrow.", "The ground state leaves out spin–orbit coupling, which is strong on Ru, and can change or remove the moments, and with them the order and any gap."]}, "run_times": {"this_property": ["r²SCAN single point (40 atoms, 32 k-points, spin-polarised, light settings): 27 s on 16 vCPUs (AMD EPYC).", "r²SCAN single point with exchange couplings (40 atoms, 54 k-points, spin-polarised): 7.0 min on 16 vCPUs (Intel Xeon).", "UppASD, classical Heisenberg Monte Carlo temperature scan with the model's ground state (6 spins and 344 couplings per cell, supercells of some thousands of spins): 8.5 min on 2 vCPUs (AMD EPYC).", "Together these used 2.3 vCPU-hours."]}}